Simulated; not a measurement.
{"formula": "Zr6CBr12", "space_group": "R-3", "property": "orbital make-up of the electronic states", "method": {"name": "r²SCAN+rVV10, with Löwdin's projections of the states", "program": "our DFT code", "known_error": "In our tests on 61 crystals, our DFT code and VASP agreed within 0.05 eV on a centre and 1 point on a share nine times in ten, but another choice of orbitals often changes a share by 10 to 60% of itself, and typically moves a centre by 0.1 eV, or by 0.3 for an early metal's d and 0.7 for a metal's p."}, "notes": ["Our DFT code projects the states on free atoms' orbitals, made orthogonal by Löwdin's method, and our own script averages over energy, so counts and shares are approximate.", "A shell's centre is the mean energy of the middle 80% of its filled states, over all its element's atoms, and its marks are the means around their 10% and 90% points. Its count includes its share of the bonds, so a formally empty shell has one too.", "Energies are from the valence-band top, and states are counted down to −17 eV. A shell may have gaps between its marks, so its centre is a mean and needn't be a level. Weight in a distant band can pull a mark far out, and the centre too.", "The shares of the highest filled and the lowest empty state are means over any states that are degenerate with them. Those within 0.3 eV can differ, since a flatter band nearby can outweigh that state.", "The rest of the states lies in shells that aren't named, such as most elements' outer s, or in no orbital, as between the atoms. Most metals' empty p shells aren't projected on, so their neighbours' counts and shares take in part of that weight.", "These states are calculated without spin–orbit coupling, which would split Br 4p."], "caution": "The crystal's structure or ground state is in some doubt; see the notes after the results.", "structure": {"cell": {"a": 13.591, "c": 9.318}, "sites": [["Zr", "18f", 0.0423, 0.1503, 0.8609], ["C", "3a", 0, 0, 0], ["Br", "18f", 0.0199, 0.585, 0.665], ["Br", "18f", 0.0506, 0.1782, 0.3274]], "relaxed_in": "r²SCAN+rVV10", "starting_structure": "a guess, made by putting other elements into another crystal's structure, and relaxing or resizing it with learned potentials"}, "values": {"filled_shells": {"Zr 4d": {"electrons_per_atom": 2.8, "centre_eV": -3.82, "lower_mark_eV": -7.7, "upper_mark_eV": -1.0}, "C 2p": {"electrons_per_atom": 3.2, "centre_eV": -4.7, "lower_mark_eV": -5.9, "upper_mark_eV": -4.4}, "Br 4p": {"electrons_per_atom": 5.3, "centre_eV": -4.96, "lower_mark_eV": -6.5, "upper_mark_eV": -3.6}}, "shares_within_0.3_eV_of_the_valence_band_top_percent": {"Zr 4d": 70, "Br 4p": 26, "the rest": 5}, "shares_within_0.3_eV_of_the_conduction_band_bottom_percent": {"Zr 4d": 80, "Br 4p": 10, "C 2p": 3, "the rest": 7}, "shares_of_the_highest_filled_state_percent": {"Zr 4d": 69, "Br 4p": 27, "the rest": 4}, "shares_of_the_lowest_empty_state_percent": {"Zr 4d": 83, "Br 4p": 9, "C 2p": 2, "the rest": 6}}, "ground_state": {"method": "r²SCAN+rVV10", "program": "our DFT code", "energy_above_hull_meV_per_atom": 28, "magnetic_order": "none"}, "notes_on_the_results": {"notes": ["The remaining notes are on the crystal's structure and ground state.", "At its size, the gap in r²SCAN+rVV10 is typically 20 to 40% too narrow, by our tests, and can be under half the real one."]}, "run_times": {"this_property": ["Our DFT code, r²SCAN+rVV10 single point with density of states (19 atoms, 4×4×4 k-mesh, 8×8×8 k-mesh for the density of states): 46 s on 16 vCPUs (Intel Xeon)."]}}